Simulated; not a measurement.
{"series": "Thermal ALD from Ti(CH3)Cl3 and SiH3Cl", "what_changes": "the film or its face", "about": "These values are gathered from the members' own records, and the series may have further members that aren't given here. A pair of members is compared in the methods that have both. The methods disagree on it if two put it in opposite orders, each by more than any stated margin, and it's otherwise too close to tell if one is within that margin. Signs are counted likewise. A percentage is null where the mean size is within the margin. Agreement between methods doesn't show that they're right.", "quantities": [{"quantity": "the lowest temperature at which the precursor by itself goes on depositing its metal, or a carbide, nitride, oxide or phosphide of it, in K", "methods_and_checks": ["Our own mean-field simulations of thermal ALD on one face of the film, every 25 °C from 50 to 650 °C, with rate constants from plane-wave DFT: rev-vdW-DF2's structures and vibrations, and each functional's single points. Doses are 10 Pa of the precursor for 2 s and 100 Pa of each co-reactant for 10 s. optB88-vdW is close kin to rev-vdW-DF2, and RPBE has no dispersion, which can give a molecule a false barrier to landing. The model has only the film's own surface and buries free carbon only where a quantity says so, so it can miss the decomposition that ends a real window. It assumes that by-products never return, so that an uphill cycle can run, that a dose of Si or B limits itself, and that just one layer of a compound film can react in a cycle, and mixes freely. It also assumes that H and a co-reactant's own species don't crowd the precursor's, though in DFT's layers they do. Many windows rest on that, so a note gives rev-vdW-DF2's value with shared crowding where it differs. Each cycle has its own list of steps, whose choice can change a carbon-bearing precursor's growth hundreds of times, and decide whether there is any. A full layer can jam, since a step's products need their whole size in it, which can give a false lack of growth. Growth can be very sensitive to those sizes: making one residue 7% smaller cut one cycle's a hundredfold, and giving fragments that differ only in H their own sizes, in place of one, moved some onsets by over 200 K, in several functionals alike. Growth counts as the film's where it's near its composition, the precursor doesn't go on depositing with its residues, and no one foreign solid stays favoured, with over one atom a nm² of its foreign elements on the face, through all the doses (in unlimited growth, the precursor's) of the last cycle, or of most of the last ones where they swing. One usually is after some dose, so a real film may be impure. Growth doesn't count as self-limited where a longer dose of the precursor, or of a co-reactant with Al or Zn, was found to raise the deposit steeply, to several layers. All four functionals put every checked deposition from a halide, a carbonyl or RuO4 too far uphill, by about half of its enthalpy's mean size, so a lack of growth, or etching, may be false even where they agree. This model missed our pass mark against published processes (70% of each outcome right, and temperatures within 50 K, better than guessing their median and 75% in order). So did an earlier version, whose cases guided its changes. It ran at its own doses, on flat faces, and is fitted to no case, but wasn't built blind to any. Growth counted, self-limited or not, at any temperature that the paper tried, unless one foreign solid stayed favoured. The figures are rev-vdW-DF2's. Its new cases are too few for a pass. Of 6 processes that grew the metal, it grew it in 3, but all of those are just old cases with one more dose. In 6 that grew an oxide or a nitride, it grew no metal, but nothing else either. For 7 precursors, its temperatures of decomposition were a mean 219 K from the published ones (42% of the absolute temperature; +162 K with its sign), or 120 K (23%; +40 K) if their carbon can become graphite, against 85 K for guessing their median. Many of the published ones are only upper bounds, and one is disputed. On the old cases, which are no test of the changes, it grew the metal in 19 of the 24 that did (RPBE in 4, and rev-vdW-DF2 in 2 if every adsorbate crowds every other), and wrongly in 3 of the 11 that didn't. It was off by 78 K (16%; +58 K) in 18 lowest reported temperatures of growth, against 47 K for guessing, and by 267 K (50%; +255 K) in 8 of decomposition, or 126 K (24%; +37 K) with graphite, against 86 K. Temperatures outside 50 to 650 °C count as those ends, and without graphite 9 of the 15 precursors didn't decompose below 650 °C. Most of the processes that grew the metal burn the ligands of Ru, Rh or Ir, and none confirms the model's growth from a chloride, or of a silicide or an aluminide. The model also missed our pass mark on published processes for Co, Cu, Ni, Pt, W and four nitrides, with no silicide or aluminide among them. They were listed beforehand, but the model was then changed after runs on closely related cycles, and a few weren't calculated. In rev-vdW-DF2 it grew the metal in 13 of 15 that did (7 if every adsorbate crowds every other, and 4 in RPBE), though two of those were only a Cu precursor's own decomposition. The count stayed at 13 until more of nitrogen's steps were added, which made it 14, but that came after these results had been seen, so the gain is no test. It grew the metal in just 2 of 12 more that had been set aside as poorer tests. It grew a conducting nitride in 2 of 10 that did, and only from 450 °C. Of 28 that gave an oxide, another nitride or nothing, it wrongly grew the conductor in 11 (4 with that crowding), and nothing in 14. With O₂ or O₃ as the only co-reactant, all 12 processes of Co, Cu, Ni and W really gave oxides, but it gave the metal in 7. It was off by a mean 122 K (23% of the absolute temperature; +89 K with its sign) in 11 lowest reported temperatures of growth, most of all on the nitrides, against 79 K for guessing their median. In 11 temperatures of decomposition, many only bounds and none on Cu or Ni, it was off by 264 K (51%; +264 K), or 135 K (26%; +84 K) with graphite, against 66 K. Those figures count as 650 °C the 2 that didn't grow below that, and the 7 that didn't decompose (1 with graphite)."], "members": [{"member": "C49-TiSi₂(021)", "note": "No temperature can be given in rev-vdW-DF2, r²SCAN+rVV10, optB88-vdW and RPBE. With shared crowding, 598 K. The precursor's carbon has no sink in the model's main runs, so any that stays shuts the face, and limits the growth by assumption. A lack of deposition by the precursor alone, or a window's upper end, is therefore no sign that it's stable. In the other limit, if its carbon can also become graphite with no barrier, which may be too easy, the precursor alone first goes on depositing at 200 °C in rev-vdW-DF2. Only bare C atoms and chains become graphite, so any other fragments can jam the face, and delay that by over 100 K. In optB88-vdW the equations couldn't be integrated at some temperatures up to 400 °C, which count as giving no growth. Near or below the simulated amounts of CHC*, DFT's layers rebuild the face or react, so their saturation is unsure, and a real face may go on reacting."}, {"member": "C54-TiSi₂(111)", "note": "No temperature can be given in rev-vdW-DF2, r²SCAN+rVV10, optB88-vdW and RPBE. The precursor's carbon has no sink in the model's main runs, so any that stays shuts the face, and limits the growth by assumption. A lack of deposition by the precursor alone, or a window's upper end, is therefore no sign that it's stable. In the other limit, if its carbon can also become graphite with no barrier, which may be too easy, the precursor alone first goes on depositing at 200 °C in rev-vdW-DF2. Only bare C atoms and chains become graphite, so any other fragments can jam the face, and delay that by over 100 K. Near or below the simulated amounts of C*, DFT's layers rebuild the face or react, so their saturation is unsure, and a real face may go on reacting."}, {"member": "C54-TiSi₂(131)", "note": "No temperature can be given in rev-vdW-DF2 and r²SCAN+rVV10. With shared crowding, 523 K. Any metal from the precursor by itself grows at this compound face's rates, though it would soon cover the face, so such growth may be false. The precursor's carbon has no sink in the model's main runs, so any that stays shuts the face, and limits the growth by assumption. A lack of deposition by the precursor alone, or a window's upper end, is therefore no sign that it's stable. In the other limit, if its carbon can also become graphite with no barrier, which may be too easy, the precursor alone first goes on depositing at 275 °C in rev-vdW-DF2. Only bare C atoms and chains become graphite, so any other fragments can jam the face, and delay that by over 100 K. TiCl3 leaves as fast as its vapour pressure in the model allows at 200 to 225 °C in r²SCAN+rVV10; 225 to 250 °C in optB88-vdW. That rate is an upper bound, and the pressure can be several powers of ten off, so any etching, onset or end of growth there is unsure.", "optB88-vdW": 573.0, "RPBE": 598.0}, {"member": "Ti₅Si₃(0001)", "note": "With shared crowding, 548 K. Any metal from the precursor by itself grows at this compound face's rates, though it would soon cover the face, so such growth may be false. The precursor's carbon has no sink in the model's main runs, so any that stays shuts the face, and limits the growth by assumption. A lack of deposition by the precursor alone, or a window's upper end, is therefore no sign that it's stable. In the other limit, if its carbon can also become graphite with no barrier, which may be too easy, the precursor alone first goes on depositing at 425 °C in rev-vdW-DF2. Only bare C atoms and chains become graphite, so any other fragments can jam the face, and delay that by over 100 K. TiCl3 leaves as fast as its vapour pressure in the model allows at 200 °C in r²SCAN+rVV10. That rate is an upper bound, and the pressure can be several powers of ten off, so any etching, onset or end of growth there is unsure. Near or below the simulated amounts of C*, DFT's layers rebuild the face or react, so their saturation is unsure, and a real face may go on reacting.", "rev-vdW-DF2": 798.0, "r²SCAN+rVV10": 773.0, "optB88-vdW": 648.0, "RPBE": 598.0}], "agreement": {"margin": 25.0, "all methods but RPBE": {"on_each_member's_sign": {"agree": 1, "disagree": 0}, "on_each_pair's_order": {"agree": 0, "disagree": 0}}, "all methods": {"on_each_member's_sign": {"agree": 2, "disagree": 0}, "on_each_pair's_order": {"agree": 0, "disagree": 0, "too_close_to_tell": 1}}, "RPBE against optB88-vdW": {"on_each_member's_sign": {"agree": 2, "disagree": 0}, "on_each_pair's_order": {"agree": 0, "disagree": 0, "too_close_to_tell": 1}, "mean_difference": -12.5, "mean_absolute_difference_as_percent_of_the_mean_size": 6.1, "mean_absolute_difference_in_changes_between_members_as_percent_of_their_mean_size": 100.0}}}, {"quantity": "the lowest temperature at which one dose of the precursor by itself leaves a C atom a nm² in broken ligands, in K", "methods_and_checks": ["Our own mean-field simulations of thermal ALD on one face of the film, every 25 °C from 50 to 650 °C, with rate constants from plane-wave DFT: rev-vdW-DF2's structures and vibrations, and each functional's single points. Doses are 10 Pa of the precursor for 2 s and 100 Pa of each co-reactant for 10 s. optB88-vdW is close kin to rev-vdW-DF2, and RPBE has no dispersion, which can give a molecule a false barrier to landing. The model has only the film's own surface and buries free carbon only where a quantity says so, so it can miss the decomposition that ends a real window. It assumes that by-products never return, so that an uphill cycle can run, that a dose of Si or B limits itself, and that just one layer of a compound film can react in a cycle, and mixes freely. It also assumes that H and a co-reactant's own species don't crowd the precursor's, though in DFT's layers they do. Many windows rest on that, so a note gives rev-vdW-DF2's value with shared crowding where it differs. Each cycle has its own list of steps, whose choice can change a carbon-bearing precursor's growth hundreds of times, and decide whether there is any. A full layer can jam, since a step's products need their whole size in it, which can give a false lack of growth. Growth can be very sensitive to those sizes: making one residue 7% smaller cut one cycle's a hundredfold, and giving fragments that differ only in H their own sizes, in place of one, moved some onsets by over 200 K, in several functionals alike. Growth counts as the film's where it's near its composition, the precursor doesn't go on depositing with its residues, and no one foreign solid stays favoured, with over one atom a nm² of its foreign elements on the face, through all the doses (in unlimited growth, the precursor's) of the last cycle, or of most of the last ones where they swing. One usually is after some dose, so a real film may be impure. Growth doesn't count as self-limited where a longer dose of the precursor, or of a co-reactant with Al or Zn, was found to raise the deposit steeply, to several layers. All four functionals put every checked deposition from a halide, a carbonyl or RuO4 too far uphill, by about half of its enthalpy's mean size, so a lack of growth, or etching, may be false even where they agree. This model missed our pass mark against published processes (70% of each outcome right, and temperatures within 50 K, better than guessing their median and 75% in order). So did an earlier version, whose cases guided its changes. It ran at its own doses, on flat faces, and is fitted to no case, but wasn't built blind to any. Growth counted, self-limited or not, at any temperature that the paper tried, unless one foreign solid stayed favoured. The figures are rev-vdW-DF2's. Its new cases are too few for a pass. Of 6 processes that grew the metal, it grew it in 3, but all of those are just old cases with one more dose. In 6 that grew an oxide or a nitride, it grew no metal, but nothing else either. For 7 precursors, its temperatures of decomposition were a mean 219 K from the published ones (42% of the absolute temperature; +162 K with its sign), or 120 K (23%; +40 K) if their carbon can become graphite, against 85 K for guessing their median. Many of the published ones are only upper bounds, and one is disputed. On the old cases, which are no test of the changes, it grew the metal in 19 of the 24 that did (RPBE in 4, and rev-vdW-DF2 in 2 if every adsorbate crowds every other), and wrongly in 3 of the 11 that didn't. It was off by 78 K (16%; +58 K) in 18 lowest reported temperatures of growth, against 47 K for guessing, and by 267 K (50%; +255 K) in 8 of decomposition, or 126 K (24%; +37 K) with graphite, against 86 K. Temperatures outside 50 to 650 °C count as those ends, and without graphite 9 of the 15 precursors didn't decompose below 650 °C. Most of the processes that grew the metal burn the ligands of Ru, Rh or Ir, and none confirms the model's growth from a chloride, or of a silicide or an aluminide. The model also missed our pass mark on published processes for Co, Cu, Ni, Pt, W and four nitrides, with no silicide or aluminide among them. They were listed beforehand, but the model was then changed after runs on closely related cycles, and a few weren't calculated. In rev-vdW-DF2 it grew the metal in 13 of 15 that did (7 if every adsorbate crowds every other, and 4 in RPBE), though two of those were only a Cu precursor's own decomposition. The count stayed at 13 until more of nitrogen's steps were added, which made it 14, but that came after these results had been seen, so the gain is no test. It grew the metal in just 2 of 12 more that had been set aside as poorer tests. It grew a conducting nitride in 2 of 10 that did, and only from 450 °C. Of 28 that gave an oxide, another nitride or nothing, it wrongly grew the conductor in 11 (4 with that crowding), and nothing in 14. With O₂ or O₃ as the only co-reactant, all 12 processes of Co, Cu, Ni and W really gave oxides, but it gave the metal in 7. It was off by a mean 122 K (23% of the absolute temperature; +89 K with its sign) in 11 lowest reported temperatures of growth, most of all on the nitrides, against 79 K for guessing their median. In 11 temperatures of decomposition, many only bounds and none on Cu or Ni, it was off by 264 K (51%; +264 K), or 135 K (26%; +84 K) with graphite, against 66 K. Those figures count as 650 °C the 2 that didn't grow below that, and the 7 that didn't decompose (1 with graphite)."], "members": [{"member": "C49-TiSi₂(021)", "note": "None up to 923 K in RPBE. Perhaps lower in rev-vdW-DF2, r²SCAN+rVV10 and optB88-vdW. With shared crowding, 473 K. The precursor's carbon has no sink in the model's main runs, so any that stays shuts the face, and limits the growth by assumption. A lack of deposition by the precursor alone, or a window's upper end, is therefore no sign that it's stable. In the other limit, if its carbon can also become graphite with no barrier, which may be too easy, the precursor alone first goes on depositing at 200 °C in rev-vdW-DF2. Only bare C atoms and chains become graphite, so any other fragments can jam the face, and delay that by over 100 K. In optB88-vdW the equations couldn't be integrated at some temperatures up to 400 °C, which count as giving no growth. Near or below the simulated amounts of CHC*, DFT's layers rebuild the face or react, so their saturation is unsure, and a real face may go on reacting.", "rev-vdW-DF2": 323.0, "r²SCAN+rVV10": 323.0, "optB88-vdW": 323.0}, {"member": "C54-TiSi₂(111)", "note": "None up to 923 K in RPBE. Perhaps lower in rev-vdW-DF2, r²SCAN+rVV10 and optB88-vdW. The precursor's carbon has no sink in the model's main runs, so any that stays shuts the face, and limits the growth by assumption. A lack of deposition by the precursor alone, or a window's upper end, is therefore no sign that it's stable. In the other limit, if its carbon can also become graphite with no barrier, which may be too easy, the precursor alone first goes on depositing at 200 °C in rev-vdW-DF2. Only bare C atoms and chains become graphite, so any other fragments can jam the face, and delay that by over 100 K. Near or below the simulated amounts of C*, DFT's layers rebuild the face or react, so their saturation is unsure, and a real face may go on reacting.", "rev-vdW-DF2": 323.0, "r²SCAN+rVV10": 323.0, "optB88-vdW": 323.0}, {"member": "C54-TiSi₂(131)", "note": "Perhaps lower in rev-vdW-DF2, r²SCAN+rVV10, optB88-vdW and RPBE. Any metal from the precursor by itself grows at this compound face's rates, though it would soon cover the face, so such growth may be false. The precursor's carbon has no sink in the model's main runs, so any that stays shuts the face, and limits the growth by assumption. A lack of deposition by the precursor alone, or a window's upper end, is therefore no sign that it's stable. In the other limit, if its carbon can also become graphite with no barrier, which may be too easy, the precursor alone first goes on depositing at 275 °C in rev-vdW-DF2. Only bare C atoms and chains become graphite, so any other fragments can jam the face, and delay that by over 100 K. TiCl3 leaves as fast as its vapour pressure in the model allows at 200 to 225 °C in r²SCAN+rVV10; 225 to 250 °C in optB88-vdW. That rate is an upper bound, and the pressure can be several powers of ten off, so any etching, onset or end of growth there is unsure.", "rev-vdW-DF2": 323.0, "r²SCAN+rVV10": 323.0, "optB88-vdW": 323.0, "RPBE": 323.0}, {"member": "Ti₅Si₃(0001)", "note": "Perhaps lower in rev-vdW-DF2, r²SCAN+rVV10, optB88-vdW and RPBE. Any metal from the precursor by itself grows at this compound face's rates, though it would soon cover the face, so such growth may be false. The precursor's carbon has no sink in the model's main runs, so any that stays shuts the face, and limits the growth by assumption. A lack of deposition by the precursor alone, or a window's upper end, is therefore no sign that it's stable. In the other limit, if its carbon can also become graphite with no barrier, which may be too easy, the precursor alone first goes on depositing at 425 °C in rev-vdW-DF2. Only bare C atoms and chains become graphite, so any other fragments can jam the face, and delay that by over 100 K. TiCl3 leaves as fast as its vapour pressure in the model allows at 200 °C in r²SCAN+rVV10. That rate is an upper bound, and the pressure can be several powers of ten off, so any etching, onset or end of growth there is unsure. Near or below the simulated amounts of C*, DFT's layers rebuild the face or react, so their saturation is unsure, and a real face may go on reacting.", "rev-vdW-DF2": 323.0, "r²SCAN+rVV10": 323.0, "optB88-vdW": 323.0, "RPBE": 323.0}], "agreement": {"margin": 25.0, "all methods but RPBE": {"on_each_member's_sign": {"agree": 4, "disagree": 0}, "on_each_pair's_order": {"agree": 0, "disagree": 0, "too_close_to_tell": 6}}, "all methods": {"on_each_member's_sign": {"agree": 4, "disagree": 0}, "on_each_pair's_order": {"agree": 0, "disagree": 0, "too_close_to_tell": 6}}, "r²SCAN+rVV10 against rev-vdW-DF2": {"on_each_member's_sign": {"agree": 4, "disagree": 0}, "on_each_pair's_order": {"agree": 0, "disagree": 0, "too_close_to_tell": 6}, "mean_difference": 0.0, "mean_absolute_difference_as_percent_of_the_mean_size": 0.0, "mean_absolute_difference_in_changes_between_members_as_percent_of_their_mean_size": null}, "optB88-vdW against rev-vdW-DF2": {"on_each_member's_sign": {"agree": 4, "disagree": 0}, "on_each_pair's_order": {"agree": 0, "disagree": 0, "too_close_to_tell": 6}, "mean_difference": 0.0, "mean_absolute_difference_as_percent_of_the_mean_size": 0.0, "mean_absolute_difference_in_changes_between_members_as_percent_of_their_mean_size": null}, "RPBE against rev-vdW-DF2": {"on_each_member's_sign": {"agree": 2, "disagree": 0}, "on_each_pair's_order": {"agree": 0, "disagree": 0, "too_close_to_tell": 1}, "mean_difference": 0.0, "mean_absolute_difference_as_percent_of_the_mean_size": 0.0, "mean_absolute_difference_in_changes_between_members_as_percent_of_their_mean_size": null}}}, {"quantity": "the lowest temperature at which the precursor by itself goes on depositing if its carbon can also become graphite with no barrier, in K", "methods_and_checks": ["Our own mean-field simulations of thermal ALD on one face of the film, every 25 °C from 50 to 650 °C, with rate constants from plane-wave DFT: rev-vdW-DF2's structures and vibrations, and each functional's single points. Doses are 10 Pa of the precursor for 2 s and 100 Pa of each co-reactant for 10 s. optB88-vdW is close kin to rev-vdW-DF2, and RPBE has no dispersion, which can give a molecule a false barrier to landing. The model has only the film's own surface and buries free carbon only where a quantity says so, so it can miss the decomposition that ends a real window. It assumes that by-products never return, so that an uphill cycle can run, that a dose of Si or B limits itself, and that just one layer of a compound film can react in a cycle, and mixes freely. It also assumes that H and a co-reactant's own species don't crowd the precursor's, though in DFT's layers they do. Many windows rest on that, so a note gives rev-vdW-DF2's value with shared crowding where it differs. Each cycle has its own list of steps, whose choice can change a carbon-bearing precursor's growth hundreds of times, and decide whether there is any. A full layer can jam, since a step's products need their whole size in it, which can give a false lack of growth. Growth can be very sensitive to those sizes: making one residue 7% smaller cut one cycle's a hundredfold, and giving fragments that differ only in H their own sizes, in place of one, moved some onsets by over 200 K, in several functionals alike. Growth counts as the film's where it's near its composition, the precursor doesn't go on depositing with its residues, and no one foreign solid stays favoured, with over one atom a nm² of its foreign elements on the face, through all the doses (in unlimited growth, the precursor's) of the last cycle, or of most of the last ones where they swing. One usually is after some dose, so a real film may be impure. Growth doesn't count as self-limited where a longer dose of the precursor, or of a co-reactant with Al or Zn, was found to raise the deposit steeply, to several layers. All four functionals put every checked deposition from a halide, a carbonyl or RuO4 too far uphill, by about half of its enthalpy's mean size, so a lack of growth, or etching, may be false even where they agree. This model missed our pass mark against published processes (70% of each outcome right, and temperatures within 50 K, better than guessing their median and 75% in order). So did an earlier version, whose cases guided its changes. It ran at its own doses, on flat faces, and is fitted to no case, but wasn't built blind to any. Growth counted, self-limited or not, at any temperature that the paper tried, unless one foreign solid stayed favoured. The figures are rev-vdW-DF2's. Its new cases are too few for a pass. Of 6 processes that grew the metal, it grew it in 3, but all of those are just old cases with one more dose. In 6 that grew an oxide or a nitride, it grew no metal, but nothing else either. For 7 precursors, its temperatures of decomposition were a mean 219 K from the published ones (42% of the absolute temperature; +162 K with its sign), or 120 K (23%; +40 K) if their carbon can become graphite, against 85 K for guessing their median. Many of the published ones are only upper bounds, and one is disputed. On the old cases, which are no test of the changes, it grew the metal in 19 of the 24 that did (RPBE in 4, and rev-vdW-DF2 in 2 if every adsorbate crowds every other), and wrongly in 3 of the 11 that didn't. It was off by 78 K (16%; +58 K) in 18 lowest reported temperatures of growth, against 47 K for guessing, and by 267 K (50%; +255 K) in 8 of decomposition, or 126 K (24%; +37 K) with graphite, against 86 K. Temperatures outside 50 to 650 °C count as those ends, and without graphite 9 of the 15 precursors didn't decompose below 650 °C. Most of the processes that grew the metal burn the ligands of Ru, Rh or Ir, and none confirms the model's growth from a chloride, or of a silicide or an aluminide. The model also missed our pass mark on published processes for Co, Cu, Ni, Pt, W and four nitrides, with no silicide or aluminide among them. They were listed beforehand, but the model was then changed after runs on closely related cycles, and a few weren't calculated. In rev-vdW-DF2 it grew the metal in 13 of 15 that did (7 if every adsorbate crowds every other, and 4 in RPBE), though two of those were only a Cu precursor's own decomposition. The count stayed at 13 until more of nitrogen's steps were added, which made it 14, but that came after these results had been seen, so the gain is no test. It grew the metal in just 2 of 12 more that had been set aside as poorer tests. It grew a conducting nitride in 2 of 10 that did, and only from 450 °C. Of 28 that gave an oxide, another nitride or nothing, it wrongly grew the conductor in 11 (4 with that crowding), and nothing in 14. With O₂ or O₃ as the only co-reactant, all 12 processes of Co, Cu, Ni and W really gave oxides, but it gave the metal in 7. It was off by a mean 122 K (23% of the absolute temperature; +89 K with its sign) in 11 lowest reported temperatures of growth, most of all on the nitrides, against 79 K for guessing their median. In 11 temperatures of decomposition, many only bounds and none on Cu or Ni, it was off by 264 K (51%; +264 K), or 135 K (26%; +84 K) with graphite, against 66 K. Those figures count as 650 °C the 2 that didn't grow below that, and the 7 that didn't decompose (1 with graphite)."], "members": [{"member": "C49-TiSi₂(021)", "note": "No temperature can be given in RPBE. With shared crowding, 498 K. The precursor's carbon has no sink in the model's main runs, so any that stays shuts the face, and limits the growth by assumption. A lack of deposition by the precursor alone, or a window's upper end, is therefore no sign that it's stable. In the other limit, if its carbon can also become graphite with no barrier, which may be too easy, the precursor alone first goes on depositing at 200 °C in rev-vdW-DF2. Only bare C atoms and chains become graphite, so any other fragments can jam the face, and delay that by over 100 K. In optB88-vdW the equations couldn't be integrated at some temperatures up to 400 °C, which count as giving no growth. Near or below the simulated amounts of CHC*, DFT's layers rebuild the face or react, so their saturation is unsure, and a real face may go on reacting.", "rev-vdW-DF2": 473.0, "r²SCAN+rVV10": 523.0, "optB88-vdW": 473.0}, {"member": "C54-TiSi₂(111)", "note": "No temperature can be given in RPBE. The precursor's carbon has no sink in the model's main runs, so any that stays shuts the face, and limits the growth by assumption. A lack of deposition by the precursor alone, or a window's upper end, is therefore no sign that it's stable. In the other limit, if its carbon can also become graphite with no barrier, which may be too easy, the precursor alone first goes on depositing at 200 °C in rev-vdW-DF2. Only bare C atoms and chains become graphite, so any other fragments can jam the face, and delay that by over 100 K. Near or below the simulated amounts of C*, DFT's layers rebuild the face or react, so their saturation is unsure, and a real face may go on reacting.", "rev-vdW-DF2": 473.0, "r²SCAN+rVV10": 523.0, "optB88-vdW": 473.0}, {"member": "C54-TiSi₂(131)", "note": "With shared crowding, 498 K. Any metal from the precursor by itself grows at this compound face's rates, though it would soon cover the face, so such growth may be false. The precursor's carbon has no sink in the model's main runs, so any that stays shuts the face, and limits the growth by assumption. A lack of deposition by the precursor alone, or a window's upper end, is therefore no sign that it's stable. In the other limit, if its carbon can also become graphite with no barrier, which may be too easy, the precursor alone first goes on depositing at 275 °C in rev-vdW-DF2. Only bare C atoms and chains become graphite, so any other fragments can jam the face, and delay that by over 100 K. TiCl3 leaves as fast as its vapour pressure in the model allows at 200 to 225 °C in r²SCAN+rVV10; 225 to 250 °C in optB88-vdW. That rate is an upper bound, and the pressure can be several powers of ten off, so any etching, onset or end of growth there is unsure.", "rev-vdW-DF2": 548.0, "r²SCAN+rVV10": 548.0, "optB88-vdW": 548.0, "RPBE": 598.0}, {"member": "Ti₅Si₃(0001)", "note": "With shared crowding, 548 K. Any metal from the precursor by itself grows at this compound face's rates, though it would soon cover the face, so such growth may be false. The precursor's carbon has no sink in the model's main runs, so any that stays shuts the face, and limits the growth by assumption. A lack of deposition by the precursor alone, or a window's upper end, is therefore no sign that it's stable. In the other limit, if its carbon can also become graphite with no barrier, which may be too easy, the precursor alone first goes on depositing at 425 °C in rev-vdW-DF2. Only bare C atoms and chains become graphite, so any other fragments can jam the face, and delay that by over 100 K. TiCl3 leaves as fast as its vapour pressure in the model allows at 200 °C in r²SCAN+rVV10. That rate is an upper bound, and the pressure can be several powers of ten off, so any etching, onset or end of growth there is unsure. Near or below the simulated amounts of C*, DFT's layers rebuild the face or react, so their saturation is unsure, and a real face may go on reacting.", "rev-vdW-DF2": 698.0, "r²SCAN+rVV10": 723.0, "optB88-vdW": 648.0, "RPBE": 598.0}], "agreement": {"margin": 25.0, "all methods but RPBE": {"on_each_member's_sign": {"agree": 4, "disagree": 0}, "on_each_pair's_order": {"agree": 3, "disagree": 0, "too_close_to_tell": 3}}, "all methods": {"on_each_member's_sign": {"agree": 4, "disagree": 0}, "on_each_pair's_order": {"agree": 2, "disagree": 0, "too_close_to_tell": 4}}, "r²SCAN+rVV10 against rev-vdW-DF2": {"on_each_member's_sign": {"agree": 4, "disagree": 0}, "on_each_pair's_order": {"agree": 3, "disagree": 0, "too_close_to_tell": 3}, "mean_difference": 31.2, "mean_absolute_difference_as_percent_of_the_mean_size": 5.7, "mean_absolute_difference_in_changes_between_members_as_percent_of_their_mean_size": 23.3}, "optB88-vdW against rev-vdW-DF2": {"on_each_member's_sign": {"agree": 4, "disagree": 0}, "on_each_pair's_order": {"agree": 5, "disagree": 0, "too_close_to_tell": 1}, "mean_difference": -12.5, "mean_absolute_difference_as_percent_of_the_mean_size": 2.3, "mean_absolute_difference_in_changes_between_members_as_percent_of_their_mean_size": 20.0}, "RPBE against rev-vdW-DF2": {"on_each_member's_sign": {"agree": 2, "disagree": 0}, "on_each_pair's_order": {"agree": 0, "disagree": 0, "too_close_to_tell": 1}, "mean_difference": -25.0, "mean_absolute_difference_as_percent_of_the_mean_size": 12.0, "mean_absolute_difference_in_changes_between_members_as_percent_of_their_mean_size": 100.0}}}, {"quantity": "the width of the film's window of self-limited growth up to 400 °C, in K (25 for each temperature in it)", "methods_and_checks": ["Our own mean-field simulations of thermal ALD on one face of the film, every 25 °C from 50 to 650 °C, with rate constants from plane-wave DFT: rev-vdW-DF2's structures and vibrations, and each functional's single points. Doses are 10 Pa of the precursor for 2 s and 100 Pa of each co-reactant for 10 s. optB88-vdW is close kin to rev-vdW-DF2, and RPBE has no dispersion, which can give a molecule a false barrier to landing. The model has only the film's own surface and buries free carbon only where a quantity says so, so it can miss the decomposition that ends a real window. It assumes that by-products never return, so that an uphill cycle can run, that a dose of Si or B limits itself, and that just one layer of a compound film can react in a cycle, and mixes freely. It also assumes that H and a co-reactant's own species don't crowd the precursor's, though in DFT's layers they do. Many windows rest on that, so a note gives rev-vdW-DF2's value with shared crowding where it differs. Each cycle has its own list of steps, whose choice can change a carbon-bearing precursor's growth hundreds of times, and decide whether there is any. A full layer can jam, since a step's products need their whole size in it, which can give a false lack of growth. Growth can be very sensitive to those sizes: making one residue 7% smaller cut one cycle's a hundredfold, and giving fragments that differ only in H their own sizes, in place of one, moved some onsets by over 200 K, in several functionals alike. Growth counts as the film's where it's near its composition, the precursor doesn't go on depositing with its residues, and no one foreign solid stays favoured, with over one atom a nm² of its foreign elements on the face, through all the doses (in unlimited growth, the precursor's) of the last cycle, or of most of the last ones where they swing. One usually is after some dose, so a real film may be impure. Growth doesn't count as self-limited where a longer dose of the precursor, or of a co-reactant with Al or Zn, was found to raise the deposit steeply, to several layers. All four functionals put every checked deposition from a halide, a carbonyl or RuO4 too far uphill, by about half of its enthalpy's mean size, so a lack of growth, or etching, may be false even where they agree. This model missed our pass mark against published processes (70% of each outcome right, and temperatures within 50 K, better than guessing their median and 75% in order). So did an earlier version, whose cases guided its changes. It ran at its own doses, on flat faces, and is fitted to no case, but wasn't built blind to any. Growth counted, self-limited or not, at any temperature that the paper tried, unless one foreign solid stayed favoured. The figures are rev-vdW-DF2's. Its new cases are too few for a pass. Of 6 processes that grew the metal, it grew it in 3, but all of those are just old cases with one more dose. In 6 that grew an oxide or a nitride, it grew no metal, but nothing else either. For 7 precursors, its temperatures of decomposition were a mean 219 K from the published ones (42% of the absolute temperature; +162 K with its sign), or 120 K (23%; +40 K) if their carbon can become graphite, against 85 K for guessing their median. Many of the published ones are only upper bounds, and one is disputed. On the old cases, which are no test of the changes, it grew the metal in 19 of the 24 that did (RPBE in 4, and rev-vdW-DF2 in 2 if every adsorbate crowds every other), and wrongly in 3 of the 11 that didn't. It was off by 78 K (16%; +58 K) in 18 lowest reported temperatures of growth, against 47 K for guessing, and by 267 K (50%; +255 K) in 8 of decomposition, or 126 K (24%; +37 K) with graphite, against 86 K. Temperatures outside 50 to 650 °C count as those ends, and without graphite 9 of the 15 precursors didn't decompose below 650 °C. Most of the processes that grew the metal burn the ligands of Ru, Rh or Ir, and none confirms the model's growth from a chloride, or of a silicide or an aluminide. The model also missed our pass mark on published processes for Co, Cu, Ni, Pt, W and four nitrides, with no silicide or aluminide among them. They were listed beforehand, but the model was then changed after runs on closely related cycles, and a few weren't calculated. In rev-vdW-DF2 it grew the metal in 13 of 15 that did (7 if every adsorbate crowds every other, and 4 in RPBE), though two of those were only a Cu precursor's own decomposition. The count stayed at 13 until more of nitrogen's steps were added, which made it 14, but that came after these results had been seen, so the gain is no test. It grew the metal in just 2 of 12 more that had been set aside as poorer tests. It grew a conducting nitride in 2 of 10 that did, and only from 450 °C. Of 28 that gave an oxide, another nitride or nothing, it wrongly grew the conductor in 11 (4 with that crowding), and nothing in 14. With O₂ or O₃ as the only co-reactant, all 12 processes of Co, Cu, Ni and W really gave oxides, but it gave the metal in 7. It was off by a mean 122 K (23% of the absolute temperature; +89 K with its sign) in 11 lowest reported temperatures of growth, most of all on the nitrides, against 79 K for guessing their median. In 11 temperatures of decomposition, many only bounds and none on Cu or Ni, it was off by 264 K (51%; +264 K), or 135 K (26%; +84 K) with graphite, against 66 K. Those figures count as 650 °C the 2 that didn't grow below that, and the 7 that didn't decompose (1 with graphite)."], "members": [{"member": "C49-TiSi₂(021)", "note": "The precursor's carbon has no sink in the model's main runs, so any that stays shuts the face, and limits the growth by assumption. A lack of deposition by the precursor alone, or a window's upper end, is therefore no sign that it's stable. In the other limit, if its carbon can also become graphite with no barrier, which may be too easy, the precursor alone first goes on depositing at 200 °C in rev-vdW-DF2. Only bare C atoms and chains become graphite, so any other fragments can jam the face, and delay that by over 100 K. In optB88-vdW the equations couldn't be integrated at some temperatures up to 400 °C, which count as giving no growth. Near or below the simulated amounts of CHC*, DFT's layers rebuild the face or react, so their saturation is unsure, and a real face may go on reacting.", "rev-vdW-DF2": 0.0, "r²SCAN+rVV10": 0.0, "optB88-vdW": 0.0, "RPBE": 0.0}, {"member": "C54-TiSi₂(111)", "note": "The precursor's carbon has no sink in the model's main runs, so any that stays shuts the face, and limits the growth by assumption. A lack of deposition by the precursor alone, or a window's upper end, is therefore no sign that it's stable. In the other limit, if its carbon can also become graphite with no barrier, which may be too easy, the precursor alone first goes on depositing at 200 °C in rev-vdW-DF2. Only bare C atoms and chains become graphite, so any other fragments can jam the face, and delay that by over 100 K. Near or below the simulated amounts of C* and Si*, DFT's layers rebuild the face or react, so their saturation is unsure, and a real face may go on reacting.", "rev-vdW-DF2": 0.0, "r²SCAN+rVV10": 0.0, "optB88-vdW": 0.0, "RPBE": 0.0}, {"member": "C54-TiSi₂(131)", "note": "Any metal from the precursor by itself grows at this compound face's rates, though it would soon cover the face, so such growth may be false. The precursor's carbon has no sink in the model's main runs, so any that stays shuts the face, and limits the growth by assumption. A lack of deposition by the precursor alone, or a window's upper end, is therefore no sign that it's stable. In the other limit, if its carbon can also become graphite with no barrier, which may be too easy, the precursor alone first goes on depositing at 275 °C in rev-vdW-DF2. Only bare C atoms and chains become graphite, so any other fragments can jam the face, and delay that by over 100 K. TiCl3 leaves as fast as its vapour pressure in the model allows at 200 to 225 °C in r²SCAN+rVV10; 225 to 250 °C in optB88-vdW. That rate is an upper bound, and the pressure can be several powers of ten off, so any etching, onset or end of growth there is unsure. Near or below the simulated amounts of Si*, DFT's layers rebuild the face or react, so their saturation is unsure, and a real face may go on reacting.", "rev-vdW-DF2": 0.0, "r²SCAN+rVV10": 0.0, "optB88-vdW": 0.0, "RPBE": 0.0}, {"member": "Ti₅Si₃(0001)", "note": "Any metal from the precursor by itself grows at this compound face's rates, though it would soon cover the face, so such growth may be false. The precursor's carbon has no sink in the model's main runs, so any that stays shuts the face, and limits the growth by assumption. A lack of deposition by the precursor alone, or a window's upper end, is therefore no sign that it's stable. In the other limit, if its carbon can also become graphite with no barrier, which may be too easy, the precursor alone first goes on depositing at 425 °C in rev-vdW-DF2. Only bare C atoms and chains become graphite, so any other fragments can jam the face, and delay that by over 100 K. TiCl3 leaves as fast as its vapour pressure in the model allows at 200 °C in r²SCAN+rVV10. That rate is an upper bound, and the pressure can be several powers of ten off, so any etching, onset or end of growth there is unsure. Near or below the simulated amounts of C*, DFT's layers rebuild the face or react, so their saturation is unsure, and a real face may go on reacting.", "rev-vdW-DF2": 0.0, "r²SCAN+rVV10": 0.0, "optB88-vdW": 0.0, "RPBE": 0.0}], "agreement": {"margin": 25.0, "all methods but RPBE": {"on_each_member's_sign": {"agree": 0, "disagree": 0, "too_close_to_tell": 4}, "on_each_pair's_order": {"agree": 0, "disagree": 0, "too_close_to_tell": 6}}, "all methods": {"on_each_member's_sign": {"agree": 0, "disagree": 0, "too_close_to_tell": 4}, "on_each_pair's_order": {"agree": 0, "disagree": 0, "too_close_to_tell": 6}}, "r²SCAN+rVV10 against rev-vdW-DF2": {"on_each_member's_sign": {"agree": 0, "disagree": 0, "too_close_to_tell": 4}, "on_each_pair's_order": {"agree": 0, "disagree": 0, "too_close_to_tell": 6}, "mean_difference": 0.0, "mean_absolute_difference_as_percent_of_the_mean_size": null, "mean_absolute_difference_in_changes_between_members_as_percent_of_their_mean_size": null}, "optB88-vdW against rev-vdW-DF2": {"on_each_member's_sign": {"agree": 0, "disagree": 0, "too_close_to_tell": 4}, "on_each_pair's_order": {"agree": 0, "disagree": 0, "too_close_to_tell": 6}, "mean_difference": 0.0, "mean_absolute_difference_as_percent_of_the_mean_size": null, "mean_absolute_difference_in_changes_between_members_as_percent_of_their_mean_size": null}, "RPBE against rev-vdW-DF2": {"on_each_member's_sign": {"agree": 0, "disagree": 0, "too_close_to_tell": 4}, "on_each_pair's_order": {"agree": 0, "disagree": 0, "too_close_to_tell": 6}, "mean_difference": 0.0, "mean_absolute_difference_as_percent_of_the_mean_size": null, "mean_absolute_difference_in_changes_between_members_as_percent_of_their_mean_size": null}}}]}